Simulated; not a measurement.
{"series": "Adsorption of single atoms on Si(111), with one OH on each top Si atom", "what_changes": "the element", "about": "These values are gathered from the members' own records, and the series may have further members that aren't given here. A pair of members is compared in the methods that have both. The methods disagree on it if two put it in opposite orders, each by more than any stated margin, and it's otherwise too close to tell if one is within that margin. Signs are counted likewise. A percentage is null where the mean size is within the margin. Agreement between methods doesn't show that they're right.", "quantities": [{"quantity": "adsorption energy, in eV", "methods_and_checks": ["Plane-wave PAW DFT, with one adsorbate in a periodic slab's cell. A learned potential proposed the poses, r²SCAN+rVV10 relaxed the best, and the other functionals took its lowest structure, which they relaxed again on metals and left as it was elsewhere, so another form may be lower in them. Each value is for the lowest structure found in which the adsorbate stays whole, counted from the clean slab and the free adsorbate, and is negative for binding. A member that reacted in every start, or in effect in its lowest structure, is missing. Reactions weren't searched for and no barrier was calculated, so a member with no remark on a lower product may be only metastable too. Members can also differ in their cell, as each one's coverage shows, and unlike surfaces in their slab's thickness and in how fully they're ended."], "members": [{"member": "H", "note": "0.9 per nm²; H bonded to the surface's Si at 1.49 Å, with 1 Si–Si bond of the slab opened; its class is unchecked against measurements", "r²SCAN+rVV10": -1.16, "rev-vdW-DF2": -1.24, "RPBE-D3": -1.09, "HSE06-D3": -1.06, "ωB97M-V": -1.05}, {"member": "N", "note": "0.9 per nm²; N bonded to the surface's Si at 1.75 Å, with 1 Si–Si bond of the slab opened, reaching below the outermost atoms; on a denser k-mesh than usual; this state may have a partly filled band, so its energy may depend more than usual on the coverage; its class is unchecked against measurements; its own record has a doubt", "r²SCAN+rVV10": -4.54, "rev-vdW-DF2": -4.87, "RPBE-D3": -4.31}, {"member": "F", "note": "0.9 per nm²; F bonded to the surface's Si at 1.62 Å, with 1 Si–Si bond of the slab opened; its class is unchecked against measurements", "r²SCAN+rVV10": -3.8, "rev-vdW-DF2": -3.9, "RPBE-D3": -3.52, "HSE06-D3": -3.53, "ωB97M-V": -3.6}, {"member": "Cl", "note": "0.9 per nm²; hydrogen-bonded; on a denser k-mesh than usual; this state may have a partly filled band, so its energy may depend more than usual on the coverage; its class is unchecked against measurements; its own record has a doubt", "r²SCAN+rVV10": -2.37, "rev-vdW-DF2": -2.46, "RPBE-D3": -2.23}], "agreement": {"margin": 0.05, "all methods": {"on_each_member's_sign": {"agree": 4, "disagree": 0}, "on_each_pair's_order": {"agree": 6, "disagree": 0}}, "rev-vdW-DF2 against r²SCAN+rVV10": {"on_each_member's_sign": {"agree": 4, "disagree": 0}, "on_each_pair's_order": {"agree": 6, "disagree": 0}, "mean_difference": -0.15, "mean_absolute_difference_as_percent_of_the_mean_size": 5.1, "mean_absolute_difference_in_changes_between_members_as_percent_of_their_mean_size": 6.6}, "RPBE-D3 against r²SCAN+rVV10": {"on_each_member's_sign": {"agree": 4, "disagree": 0}, "on_each_pair's_order": {"agree": 6, "disagree": 0}, "mean_difference": 0.18, "mean_absolute_difference_as_percent_of_the_mean_size": 6.1, "mean_absolute_difference_in_changes_between_members_as_percent_of_their_mean_size": 6.2}, "HSE06-D3 against r²SCAN+rVV10": {"on_each_member's_sign": {"agree": 2, "disagree": 0}, "on_each_pair's_order": {"agree": 1, "disagree": 0}, "mean_difference": 0.185, "mean_absolute_difference_as_percent_of_the_mean_size": 7.5, "mean_absolute_difference_in_changes_between_members_as_percent_of_their_mean_size": 6.4}, "ωB97M-V against r²SCAN+rVV10": {"on_each_member's_sign": {"agree": 2, "disagree": 0}, "on_each_pair's_order": {"agree": 1, "disagree": 0}, "mean_difference": 0.155, "mean_absolute_difference_as_percent_of_the_mean_size": 6.2, "mean_absolute_difference_in_changes_between_members_as_percent_of_their_mean_size": 3.4}}}]}